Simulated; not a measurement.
{"formula": "PdAu2O4", "space_group": "P4/ncc", "property": "orbital make-up of the electronic states", "method": {"name": "r²SCAN, with Löwdin's projections of the states", "program": "our DFT code", "known_error": "In our tests on 61 crystals, our DFT code and VASP agreed within 0.05 eV on a centre and 1 point on a share nine times in ten, but another choice of orbitals often changes a share by 10 to 60% of itself, and typically moves a centre by 0.1 eV, or by 0.3 for an early metal's d and 0.7 for a metal's p."}, "notes": ["Our DFT code projects the states on free atoms' orbitals, made orthogonal by Löwdin's method, and our own script averages over energy, so counts and shares are approximate.", "A shell's centre is the mean energy of the middle 80% of its filled states, over all its element's atoms, and its marks are the means around their 10% and 90% points. Its count includes its share of the bonds, so a formally empty shell has one too.", "What a shell has below the lowest energy that is counted, as in the 2s bands of N, O and F, is left out, so its count can be short.", "Energies are from the Fermi level, and states are counted down to −12 eV. A shell may have gaps between its marks, so its centre is a mean and needn't be a level. Weight in a distant band can pull a mark far out, and the centre too.", "Densities of states are of both spins, and are converged to about 5%, except beside narrow peaks and in dips. Those at the Fermi level are averaged over about 0.1 eV, so beside a steep edge they take in its tail.", "The rest of the states lies in shells that aren't named, such as most elements' outer s, or in no orbital, as between the atoms. Most metals' empty p shells aren't projected on, so their neighbours' counts and shares take in part of that weight.", "These states are calculated without spin–orbit coupling, which would split Au 5d."], "structure": {"origin_choice": 2, "cell": {"a": 8.043, "c": 5.557}, "sites": [["Pd", "4c", 0.25, 0.25, 0.0083], ["Au", "8f", 0.1203, 0.8797, 0.25], ["O", "16g", 0.0037, 0.2268, 0.025]], "relaxed_in": "r²SCAN", "starting_structure": "a guess, made by putting other elements into another crystal's structure, and relaxing or resizing it with learned potentials"}, "values": {"filled_shells": {"Pd 4d": {"electrons_per_atom": 8.4, "centre_eV": -3.18, "lower_mark_eV": -6.7, "upper_mark_eV": -1.1}, "Au 5d": {"electrons_per_atom": 8.8, "centre_eV": -4.75, "lower_mark_eV": -7.7, "upper_mark_eV": -2.1}, "O 2p": {"electrons_per_atom": 4.9, "centre_eV": -4.58, "lower_mark_eV": -7.9, "upper_mark_eV": -1.4}}, "states_at_the_fermi_level_per_eV_per_atom": 0.096, "mean_states_per_eV_per_atom_in_ranges_from_the_fermi_level": {"−1.5 to 0 eV": 0.55, "−0.3 to 0 eV": 0.14, "0 to 0.3 eV": 0.1, "0 to 1.5 eV": 0.27}, "shares_at_the_fermi_level_percent": {"Pd 4d": 44, "O 2p": 27, "Au 5d": 19, "the rest": 9}, "states_at_the_fermi_level_per_eV_per_atom_of_its_element": {"Pd 4d": 0.29, "Au 5d": 0.065, "O 2p": 0.046}}, "ground_state": {"method": "r²SCAN", "program": "our DFT code", "energy_above_hull_meV_per_atom": 0, "magnetic_order": "none"}, "notes_on_the_results": {"notes": ["Within 1.5 eV of the Fermi level the density of states, per eV and atom and averaged over about 0.1 eV, is highest (1.49) at −1.45 eV. It stays above half of that from −1.93 to −0.98 eV, which reaches beyond those 1.5 eV. Within 1.5 eV of the Fermi level it is lowest (0.070) at −0.65 eV."]}, "run_times": {"this_property": ["Our DFT code, r²SCAN single point with density of states (28 atoms, 175 k-points, 768-point k-mesh for the density of states): 56 s on 16 vCPUs (AMD EPYC)."]}}